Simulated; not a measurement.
{"material": "I4/mmm WSi₂(001) on Pnma Ca₂Si(001)", "family": "metals on semiconductors and insulators", "design": {"substrate": "Ca2Si", "film": "WSi2", "fit": 1}, "method": "One abrupt interface between two stoichiometric slabs in vacuum, at 0 K, with the film strained to the substrate. Indices are on the axes of each space group's standard setting. Each crystal was relaxed beforehand in r²SCAN+rVV10 in VASP. The learned potential PET-MAD ranked its faces and endings, and with D3 chose the arrangement, and but for magnetic metals and some other magnets set the film's thinning and inner displacements and each slab's far face, which DFT holds as they are. r²SCAN+rVV10 in our DFT code (PAW, 480 eV, dipole correction) relaxed up to 6 Å on each side of the interface, and the same atoms of each slab alone, for up to three pairs of endings. The values are those of the pair with the highest work of separation less the cost of its two cuts, which is the potential's less what the bare slabs gain in DFT. Band edges are those of the unstrained bulk crystals in HSE06, plus any spin–orbit shift from r²SCAN in VASP, lined up by the atoms' potentials in each slab's middle, and followed to the interface along any field there.", "check_against_measurements": {"summary": "The barriers were compared with published measurements on 249 pairs, whatever face was measured and with a pair's two barriers related by its measured gap, and were 0.45 eV off for electrons and 0.53 for holes (root mean square), with the largest misses on wide gaps. Their differences between two substrates under one metal beat predicting none, though for electrons only narrowly without the gaps of over 5 eV, but those between two metals on one substrate didn't: they were 0.44 eV off against 0.38, though 70% of those measured at 0.2 eV or more had the right sign. The works were compared with those of 62 pairs, mostly from liquid drops on ceramics or glass and then raised by 28% (the median by which the solid metals' calculated surface energies exceed their liquids' measured surface tensions), and were 0.76 J/m² too high on average, most of all on nitrides, SiC and diamond, and their differences were worse than predicting none (1.04 against 0.54 J/m²). The dipole is unchecked. Where two metals' barriers were calculated to differ by 0.65 eV or more, the measured difference was typically a third of that, so a ranking of metals is the calculation's, and may not hold in real contacts. The 25 electron barriers that were calculated at 0.6 eV or less, with 1.5 eV or more for holes, were 0.5 eV too low on average. About a fifth of the library was added after this comparison: most of its magnets, ordered alloys and semimetals, every crystal of over 24 atoms, and those with Pr, Nd or a noble gas. Eleven electron barriers with those metals, seven of them Cr's, were then 0.77 eV off, or 0.43 without Cr on BN, which was 2.2 eV too low. Three more were stopped unfinished.", "properties": {"electron barrier": {"bar": "missed, with an error in a change of substrate of 0.63 eV, against a bar of 0.40 and 1.31 for predicting no change", "least_change_taken_as_resolved": "0.65 eV"}, "hole barrier": {"bar": "missed, with an error in a change of substrate of 0.80 eV, against a bar of 0.40 and 1.71 for predicting no change", "least_change_taken_as_resolved": "0.8 eV"}}, "failed": {"a barrier's change between two metals on one substrate": "an error of 0.44 eV, against a bar of 0.40 and 0.38 for predicting no change", "work of separation": "an error in a change of 1.04 J/m², against a bar of 0.45 and 0.54 for predicting no change"}}, "known_limit": "Against measurements of liquid metals on crystals with a gap, this method's works of separation did worse than predicting no change. They are those of ideal, clean faces, and can be many times the measured ones, above all on diamond, SiC and nitrides.", "warnings": ["Nothing tests how far the two crystals would react in time, or whether this interface could be grown. Other faces, endings or oxygen contents can give very different values."], "caution": "Some of these results are doubtful; see the notes after them.", "substrate": {"formula": "Ca2Si", "space_group": "Pnma", "lattice_lengths_A": [7.59, 4.809, 8.998], "face": "(001)", "cells_in_the_ending": 1, "outer_planes_before_relaxing": "Ca, CaSi at 0.8 Å, CaSi at 2.4 Å", "on_the_relaxed_bare_face": "each element's outermost atom lies at a depth of 0.0 Å for Ca and 0.6 Å for Si", "hse06_gap_eV": 0.68, "r2scan_rvv10_gap_without_spin_orbit_coupling_eV": 0.5, "spin_orbit_coupling_included": false, "bare_ionisation_energy_eV": 2.78, "bare_electron_affinity_eV": 2.1}, "film": {"formula": "WSi2", "space_group": "I4/mmm", "lattice_lengths_A": [3.204, 3.204, 7.795], "face": "(001)", "cells_in_the_ending": 1, "outer_planes_before_relaxing": "Si, W at 1.3 Å, Si at 2.6 Å", "on_the_relaxed_bare_face": "each element's outermost atom lies at a depth of 0.0 Å for Si and 1.3 Å for W", "note": "The lattice lengths are the unstrained crystal's, and the bare levels the strained film's.", "bare_work_function_eV": 4.63}, "fit": "14 cells of WSi₂(001) on 4 of Ca₂Si(001), with [110] along [1-10], in 146.0 Å² and 246 atoms; the film is strained by +4.2% and −2.5% in the plane and −0.2% along its normal", "values": {"electron_barrier_eV": 0.63, "hole_barrier_eV": 0.05, "work_of_separation_J_per_m2": 1.98, "shortest_distance_across_A": 2.36, "interface_dipole_eV": 1.9}, "standard_errors": {"electron_barrier_eV": 0.2, "hole_barrier_eV": 0.2, "interface_dipole_eV": 0.2}, "definitions": {"electron_barrier_eV": "The substrate's conduction edge less the Fermi level.", "hole_barrier_eV": "The Fermi level less the substrate's valence edge.", "work_of_separation_J_per_m2": "The energy to part the interface into two relaxed slabs, with the film still strained.", "shortest_distance_across_A": "The shortest distance between an atom of the substrate and one of the film.", "interface_dipole_eV": "How far joining raises the film's levels against the substrate's, from where a common vacuum level puts them.", "standard_errors": "Rough allowances for tied endings, a field in a slab, charge in r²SCAN's bands or a semimetal's gap on the k-mesh. They aren't statistical, and leave out the method's own error."}, "search": ["the learned potential PET-MAD, with D3's dispersion, relaxed 32 placings, and has a work of separation of 1.93 J/m² for this one", "Ca₂Si ends, before relaxing and in one cell of its face, in Ca, CaSi at 0.8 Å, CaSi at 2.4 Å", "WSi₂ ends, before relaxing and in one cell of its face, in Si, W at 1.3 Å, Si at 2.6 Å"], "other_endings": [], "bonding": "shortest distance across 2.36 Å (Si–Si, the film's atom first); contacts within 1.17 times their covalent radii and 0.7 Å of both atoms' shortest: Si–Si 4.8 per nm² at 2.36–2.56 Å, W–Si 0.7 per nm² at 2.72 Å, Si–Ca 16.4 per nm² at 2.74–3.31 Å, W–Ca 2.7 per nm² at 3.32–3.50 Å", "structure": {"cell_A": [[4.809, 7.59, 0.0], [-14.427, 7.59, 0.0], [0.0, 0.0, 46.08]], "symbols": "Ca Si Ca Ca Si Ca Ca Si Ca Ca Si Ca Ca Si Ca Ca Si Ca Ca Si Ca Ca Si Ca Ca Si Ca Ca Si Ca Ca Si Ca Ca Si Ca Ca Si Ca Ca Si Ca Ca Si Ca Ca Si Ca Ca Si Ca Ca Si Ca Ca Si Ca Ca Si Ca Ca Si Ca Ca Si Ca Ca Si Ca Ca Si Ca Ca Si Ca Ca Si Ca Ca Si Ca Ca Si Ca Ca Si Ca Ca Si Ca Ca Si Ca Ca Si Ca Ca Si Ca Ca Si Ca Ca Si Ca Ca Si Ca Ca Si Ca Ca Si Ca Ca Si Ca Ca Si Ca Si W Si Si W Si Si W Si Si W Si Si W Si Si W Si Si W Si Si W Si Si W Si Si W Si Si W Si Si W Si Si W Si Si W Si Si W Si Si W Si Si W Si Si W Si Si W Si Si W Si Si W Si Si W Si Si W Si Si W Si Si W Si Si W Si Si W Si Si W Si Si W Si Si W Si Si W Si Si W Si Si W Si Si W Si Si W Si Si W Si Si W Si Si W Si Si W Si Si W Si Si W Si Si W Si", "substrate_atoms": 120, "positions_from_the_learned_potential_A": [[-6.01, 11.13, 6.57], [-8.42, 9.53, 7.2], [-8.42, 14.17, 7.21], [-6.01, 8.66, 8.69], [-6.02, 13.27, 8.84], [-8.42, 11.27, 9.59], [-13.22, 7.48, 10.86], [-6.01, 9.51, 11.53], [-6.01, 12.56, 11.79], [-8.42, 10.21, 13.15], [-8.42, 13.26, 13.41], [-6.01, 7.74, 14.08], [-6.01, 11.53, 15.36], [-8.42, 9.46, 16.03], [-8.42, 14.01, 16.29], [-6.01, 8.76, 17.64], [-10.82, 5.72, 17.91], [-8.42, 11.24, 18.58], [-13.22, 7.44, 19.86], [-6.01, 9.51, 20.53], [-6.01, 12.56, 20.79], [-8.42, 10.21, 22.14], [-8.42, 13.26, 22.4], [-6.18, 7.68, 23.27], [-5.86, 11.43, 24.37], [-8.35, 9.36, 24.99], [-8.29, 14.11, 25.31], [-5.63, 8.74, 26.9], [-6.46, 13.2, 27.86], [-8.94, 11.26, 27.12], [-6.01, 3.54, 6.57], [-3.61, 9.53, 7.2], [-8.42, 6.58, 7.21], [-1.2, 8.66, 8.69], [-6.02, 5.68, 8.84], [-3.61, 11.27, 9.59], [-8.41, 7.48, 10.86], [-1.2, 9.51, 11.53], [-6.01, 4.97, 11.79], [-3.61, 10.21, 13.15], [-8.42, 5.67, 13.41], [-1.2, 7.74, 14.08], [-6.01, 3.94, 15.36], [-3.61, 9.46, 16.03], [-8.42, 6.42, 16.29], [-1.2, 8.76, 17.64], [-6.01, 5.72, 17.91], [-3.61, 11.24, 18.58], [-8.42, 7.44, 19.86], [-1.2, 9.51, 20.53], [-6.01, 4.97, 20.79], [-3.61, 10.21, 22.14], [-8.42, 5.67, 22.4], [-1.25, 7.77, 23.04], [-6.09, 3.85, 24.26], [-3.55, 9.24, 24.88], [-8.49, 6.81, 26.75], [-1.42, 8.05, 26.93], [-5.92, 5.48, 26.76], [-2.94, 10.86, 27.29], [-10.82, 11.13, 6.57], [1.2, 1.94, 7.2], [1.19, 6.58, 7.21], [-10.82, 8.66, 8.69], [-10.83, 13.27, 8.84], [1.2, 3.68, 9.59], [1.21, 7.48, 10.86], [-10.82, 9.51, 11.53], [-10.82, 12.56, 11.79], [1.2, 2.62, 13.15], [1.2, 5.67, 13.41], [-10.82, 7.74, 14.08], [-10.82, 11.53, 15.36], [-13.22, 9.46, 16.03], [1.2, 6.42, 16.29], [-10.82, 8.76, 17.64], [3.61, 5.72, 17.91], [1.2, 3.65, 18.58], [1.2, 7.44, 19.86], [-10.82, 9.51, 20.53], [-10.82, 12.56, 20.79], [1.2, 2.62, 22.14], [1.2, 5.67, 22.4], [-10.6, 7.77, 23.19], [-10.85, 11.55, 24.23], [-13.16, 9.5, 24.94], [1.1, 6.61, 25.2], [-11.38, 8.76, 27.16], [3.6, 5.97, 26.54], [1.49, 4.15, 27.24], [-1.2, 3.54, 6.57], [-3.61, 1.94, 7.2], [-3.62, 6.58, 7.21], [-1.2, 1.07, 8.69], [-1.21, 5.68, 8.84], [-3.61, 3.68, 9.59], [-3.6, 7.48, 10.86], [-1.2, 1.92, 11.53], [-1.2, 4.97, 11.79], [-3.61, 2.62, 13.15], [-3.61, 5.67, 13.41], [3.61, 7.74, 14.08], [-1.2, 3.94, 15.36], [1.2, 9.46, 16.03], [-3.61, 6.42, 16.29], [-1.2, 1.17, 17.64], [-1.2, 5.72, 17.91], [-3.61, 3.65, 18.58], [-3.61, 7.44, 19.86], [-1.2, 1.92, 20.53], [-1.2, 4.97, 20.79], [-3.61, 2.62, 22.14], [-3.61, 5.67, 22.4], [3.62, 7.75, 23.2], [-1.17, 3.81, 24.35], [1.15, 9.42, 24.89], [-3.58, 6.22, 25.25], [-0.93, 1.31, 26.95], [-1.31, 5.13, 27.12], [-3.9, 3.38, 27.29], [0.77, 2.68, 39.51], [1.96, 4.58, 38.25], [0.76, 2.68, 37.0], [1.96, 4.58, 35.7], [0.76, 2.68, 34.41], [1.96, 4.57, 33.11], [0.75, 2.65, 31.81], [1.92, 4.57, 30.54], [0.8, 2.47, 29.29], [-2.33, 2.13, 39.51], [-1.13, 4.03, 38.25], [-2.33, 2.14, 37.0], [-1.13, 4.03, 35.7], [-2.33, 2.14, 34.41], [-1.13, 4.03, 33.12], [-2.34, 2.11, 31.82], [-1.13, 4.01, 30.58], [-2.35, 2.09, 29.33], [-9.88, 7.55, 39.51], [-8.68, 9.45, 38.25], [-9.89, 7.56, 37.0], [-8.69, 9.46, 35.7], [-9.89, 7.56, 34.41], [-8.69, 9.46, 33.12], [-9.87, 7.57, 31.84], [-8.7, 9.48, 30.56], [-9.88, 7.51, 29.3], [-12.97, 7.01, 39.51], [-11.78, 8.91, 38.25], [-12.98, 7.02, 37.0], [-11.78, 8.91, 35.7], [-12.98, 7.02, 34.41], [-11.78, 8.9, 33.13], [-13.01, 6.99, 31.82], [-11.78, 8.85, 30.6], [-12.98, 6.95, 29.21], [3.17, 6.47, 39.51], [-0.44, 0.78, 38.25], [3.17, 6.47, 37.0], [-0.44, 0.78, 35.7], [3.16, 6.48, 34.41], [-0.45, 0.76, 33.12], [3.13, 6.44, 31.76], [-0.45, 0.71, 30.55], [3.31, 6.31, 29.05], [0.08, 5.93, 39.51], [1.28, 7.83, 38.25], [0.08, 5.93, 37.0], [1.27, 7.83, 35.7], [0.07, 5.93, 34.41], [1.27, 7.82, 33.1], [0.08, 5.93, 31.81], [1.26, 7.79, 30.52], [-0.04, 5.93, 29.22], [-6.1, 4.84, 39.51], [-4.91, 6.74, 38.25], [-6.11, 4.85, 37.0], [-4.91, 6.74, 35.7], [-6.11, 4.85, 34.41], [-4.9, 6.75, 33.11], [-6.1, 4.87, 31.8], [-4.89, 6.77, 30.57], [-6.07, 4.98, 29.18], [-4.39, 11.89, 39.51], [-8.0, 6.2, 38.25], [-4.39, 11.89, 37.0], [-8.0, 6.2, 35.7], [-4.39, 11.9, 34.41], [-8.0, 6.2, 33.12], [-4.38, 11.88, 31.82], [-8.02, 6.19, 30.58], [-4.56, 12.04, 29.24], [-7.48, 11.35, 39.51], [-6.28, 13.25, 38.25], [-7.48, 11.35, 37.0], [-6.28, 13.25, 35.7], [-7.49, 11.35, 34.41], [-6.28, 13.25, 33.15], [-7.49, 11.33, 31.84], [-6.3, 13.27, 30.63], [-7.33, 11.37, 29.34], [-10.57, 10.81, 39.51], [-9.37, 12.71, 38.25], [-10.57, 10.81, 37.0], [-9.37, 12.71, 35.7], [-10.58, 10.81, 34.41], [-9.39, 12.71, 33.12], [-10.59, 10.8, 31.81], [-9.37, 12.68, 30.57], [-10.75, 10.8, 29.28], [-0.61, 9.18, 39.51], [-4.22, 3.49, 38.25], [-0.61, 9.18, 37.0], [-4.22, 3.49, 35.7], [-0.62, 9.19, 34.41], [-4.22, 3.51, 33.12], [-0.59, 9.22, 31.8], [-4.2, 3.58, 30.57], [-0.64, 9.35, 29.28], [-3.7, 8.64, 39.51], [-2.5, 10.54, 38.25], [-3.7, 8.64, 37.0], [-2.5, 10.54, 35.7], [-3.71, 8.64, 34.41], [-2.49, 10.55, 33.12], [-3.69, 8.68, 31.8], [-2.49, 10.59, 30.57], [-3.61, 8.63, 29.23], [-6.79, 8.1, 39.51], [-5.59, 10.0, 38.25], [-6.79, 8.1, 37.0], [-5.6, 10.0, 35.7], [-6.8, 8.1, 34.41], [-5.59, 10.0, 33.12], [-6.79, 8.11, 31.8], [-5.57, 9.99, 30.54], [-6.93, 8.04, 29.28], [-3.01, 5.39, 39.51], [-1.81, 7.29, 38.25], [-3.02, 5.39, 37.0], [-1.82, 7.29, 35.7], [-3.02, 5.39, 34.41], [-1.81, 7.3, 33.12], [-3.0, 5.42, 31.82], [-1.8, 7.32, 30.58], [-2.87, 5.46, 29.24]], "relaxed_positions_A": [[-6.01, 11.13, 6.57], [-8.42, 9.53, 7.2], [-8.42, 14.17, 7.21], [-6.01, 8.66, 8.69], [-6.02, 13.27, 8.84], [-8.42, 11.27, 9.59], [-13.22, 7.48, 10.86], [-6.01, 9.51, 11.53], [-6.01, 12.56, 11.79], [-8.42, 10.21, 13.15], [-8.42, 13.26, 13.41], [-6.01, 7.74, 14.08], [-6.01, 11.53, 15.36], [-8.42, 9.46, 16.03], [-8.42, 14.01, 16.29], [-6.01, 8.76, 17.64], [-10.82, 5.72, 17.91], [-8.42, 11.24, 18.58], [-13.22, 7.44, 19.86], [-6.01, 9.51, 20.53], [-6.01, 12.56, 20.79], [-8.42, 10.21, 22.14], [-8.42, 13.26, 22.4], [-6.18, 7.71, 23.24], [-5.87, 11.44, 24.35], [-8.35, 9.39, 25.01], [-8.23, 14.15, 25.29], [-5.7, 8.84, 26.94], [-6.31, 13.15, 27.93], [-8.96, 11.33, 27.16], [-6.01, 3.54, 6.57], [-3.61, 9.53, 7.2], [-8.42, 6.58, 7.21], [-1.2, 8.66, 8.69], [-6.02, 5.68, 8.84], [-3.61, 11.27, 9.59], [-8.41, 7.48, 10.86], [-1.2, 9.51, 11.53], [-6.01, 4.97, 11.79], [-3.61, 10.21, 13.15], [-8.42, 5.67, 13.41], [-1.2, 7.74, 14.08], [-6.01, 3.94, 15.36], [-3.61, 9.46, 16.03], [-8.42, 6.42, 16.29], [-1.2, 8.76, 17.64], [-6.01, 5.72, 17.91], [-3.61, 11.24, 18.58], [-8.42, 7.44, 19.86], [-1.2, 9.51, 20.53], [-6.01, 4.97, 20.79], [-3.61, 10.21, 22.14], [-8.42, 5.67, 22.4], [-1.27, 7.79, 23.02], [-6.12, 3.88, 24.3], [-3.54, 9.24, 24.91], [-8.48, 6.85, 26.72], [-1.41, 8.03, 26.98], [-5.91, 5.51, 26.91], [-2.95, 10.86, 27.34], [-10.82, 11.13, 6.57], [1.2, 1.94, 7.2], [1.19, 6.58, 7.21], [-10.82, 8.66, 8.69], [-10.83, 13.27, 8.84], [1.2, 3.68, 9.59], [1.21, 7.48, 10.86], [-10.82, 9.51, 11.53], [-10.82, 12.56, 11.79], [1.2, 2.62, 13.15], [1.2, 5.67, 13.41], [-10.82, 7.74, 14.08], [-10.82, 11.53, 15.36], [-13.22, 9.46, 16.03], [1.2, 6.42, 16.29], [-10.82, 8.76, 17.64], [3.61, 5.72, 17.91], [1.2, 3.65, 18.58], [1.2, 7.44, 19.86], [-10.82, 9.51, 20.53], [-10.82, 12.56, 20.79], [1.2, 2.62, 22.14], [1.2, 5.67, 22.4], [-10.59, 7.77, 23.15], [-10.81, 11.53, 24.21], [-13.15, 9.53, 24.98], [1.11, 6.61, 25.16], [-11.31, 8.79, 27.18], [3.63, 6.0, 26.38], [1.49, 4.17, 27.27], [-1.2, 3.54, 6.57], [-3.61, 1.94, 7.2], [-3.62, 6.58, 7.21], [-1.2, 1.07, 8.69], [-1.21, 5.68, 8.84], [-3.61, 3.68, 9.59], [-3.6, 7.48, 10.86], [-1.2, 1.92, 11.53], [-1.2, 4.97, 11.79], [-3.61, 2.62, 13.15], [-3.61, 5.67, 13.41], [3.61, 7.74, 14.08], [-1.2, 3.94, 15.36], [1.2, 9.46, 16.03], [-3.61, 6.42, 16.29], [-1.2, 1.17, 17.64], [-1.2, 5.72, 17.91], [-3.61, 3.65, 18.58], [-3.61, 7.44, 19.86], [-1.2, 1.92, 20.53], [-1.2, 4.97, 20.79], [-3.61, 2.62, 22.14], [-3.61, 5.67, 22.4], [3.64, 7.74, 23.2], [-1.21, 3.79, 24.31], [1.14, 9.43, 24.9], [-3.61, 6.22, 25.28], [-0.96, 1.4, 26.94], [-1.38, 5.03, 27.3], [-3.92, 3.33, 27.34], [0.71, 2.63, 39.6], [1.91, 4.53, 38.33], [0.71, 2.63, 37.08], [1.91, 4.53, 35.78], [0.7, 2.63, 34.5], [1.91, 4.51, 33.18], [0.7, 2.58, 31.85], [1.79, 4.47, 30.64], [0.84, 2.38, 29.27], [-2.38, 2.08, 39.6], [-1.18, 3.98, 38.33], [-2.38, 2.09, 37.08], [-1.18, 3.99, 35.78], [-2.39, 2.09, 34.5], [-1.19, 3.97, 33.18], [-2.38, 2.04, 31.87], [-1.2, 3.95, 30.57], [-2.45, 1.92, 29.37], [-9.94, 7.51, 39.6], [-8.74, 9.41, 38.33], [-9.94, 7.51, 37.08], [-8.74, 9.41, 35.78], [-9.95, 7.51, 34.5], [-8.75, 9.41, 33.17], [-9.91, 7.52, 31.9], [-8.76, 9.44, 30.62], [-9.85, 7.46, 29.33], [-13.03, 6.96, 39.6], [-11.83, 8.86, 38.33], [-13.03, 6.97, 37.08], [-11.83, 8.86, 35.78], [-13.04, 6.97, 34.5], [-11.84, 8.86, 33.19], [-13.07, 6.95, 31.86], [-11.8, 8.8, 30.64], [-12.83, 6.97, 29.2], [3.12, 6.42, 39.6], [-0.5, 0.73, 38.33], [3.11, 6.42, 37.08], [-0.5, 0.73, 35.78], [3.11, 6.43, 34.5], [-0.51, 0.71, 33.17], [3.04, 6.39, 31.77], [-0.52, 0.68, 30.58], [4.18, 6.41, 28.64], [0.02, 5.88, 39.6], [1.22, 7.78, 38.33], [0.02, 5.88, 37.08], [1.22, 7.78, 35.78], [0.02, 5.88, 34.5], [1.22, 7.77, 33.18], [-0.02, 5.85, 31.89], [1.1, 7.79, 30.67], [-0.02, 5.88, 29.28], [-6.16, 4.8, 39.6], [-4.96, 6.7, 38.33], [-6.16, 4.8, 37.08], [-4.96, 6.7, 35.78], [-6.17, 4.8, 34.5], [-4.96, 6.72, 33.17], [-6.13, 4.84, 31.88], [-4.91, 6.73, 30.62], [-6.06, 4.9, 29.25], [-4.44, 11.84, 39.6], [-8.05, 6.15, 38.33], [-4.44, 11.85, 37.08], [-8.05, 6.15, 35.78], [-4.45, 11.85, 34.5], [-8.05, 6.17, 33.19], [-4.44, 11.84, 31.9], [-8.05, 6.14, 30.65], [-4.6, 11.98, 29.32], [-7.53, 11.3, 39.6], [-6.33, 13.2, 38.33], [-7.54, 11.3, 37.08], [-6.34, 13.2, 35.78], [-7.54, 11.31, 34.5], [-6.34, 13.21, 33.21], [-7.54, 11.29, 31.89], [-6.34, 13.23, 30.65], [-7.35, 11.31, 29.37], [-10.62, 10.76, 39.6], [-9.43, 12.66, 38.33], [-10.63, 10.76, 37.08], [-9.43, 12.66, 35.78], [-10.63, 10.76, 34.5], [-9.45, 12.66, 33.18], [-10.65, 10.78, 31.85], [-9.4, 12.63, 30.58], [-10.86, 10.81, 29.29], [-0.66, 9.13, 39.6], [-4.27, 3.44, 38.33], [-0.67, 9.14, 37.08], [-4.28, 3.44, 35.78], [-0.67, 9.14, 34.5], [-4.27, 3.46, 33.19], [-0.65, 9.2, 31.88], [-4.22, 3.52, 30.64], [-0.75, 9.41, 29.28], [-3.75, 8.59, 39.6], [-2.56, 10.49, 38.33], [-3.76, 8.59, 37.08], [-2.56, 10.49, 35.78], [-3.76, 8.59, 34.5], [-2.55, 10.5, 33.19], [-3.73, 8.64, 31.85], [-2.53, 10.57, 30.66], [-3.59, 8.65, 29.23], [-6.85, 8.05, 39.6], [-5.65, 9.95, 38.33], [-6.85, 8.05, 37.08], [-5.65, 9.95, 35.78], [-6.85, 8.05, 34.5], [-5.65, 9.95, 33.18], [-6.85, 8.08, 31.84], [-5.62, 9.95, 30.58], [-7.07, 8.0, 29.25], [-3.07, 5.34, 39.6], [-1.87, 7.24, 38.33], [-3.07, 5.34, 37.08], [-1.87, 7.24, 35.78], [-3.08, 5.34, 34.5], [-1.87, 7.26, 33.2], [-3.05, 5.39, 31.88], [-1.84, 7.27, 30.61], [-2.94, 5.43, 29.26]], "largest_force_eV_per_A": 0.076}, "notes_on_the_results": {"warnings": ["The Fermi level has reached r²SCAN's own valence band, whose carriers hold it back, so the barriers are less sure. The edges are read just behind the relaxed atoms.", "The joined cell has rearranged, moving an atom of Ca in Ca₂Si by 1.5 Å and an atom of Si in WSi₂ by 1.3 Å, and another search could end elsewhere."]}, "run_times": ["structure search with the learned potential PET-MAD and D3 (246 atoms): 437 s on 16 vCPUs (AMD EPYC).", "r²SCAN+rVV10 potentials and edges of a bulk crystal in our DFT code (12 atoms): 7 s on 16 vCPUs (AMD EPYC).", "HSE06 band edges of a bulk crystal in our DFT code (12 atoms): 19 s on 16 vCPUs (Intel Xeon).", "r²SCAN+rVV10 relaxation of a slab in our DFT code, 3 runs (120 to 246 atoms): 69 to 1,899 s each on 16 vCPUs (AMD EPYC).", "r²SCAN+rVV10 single point of a slab in our DFT code (246 atoms): 297 s on 60 vCPUs (Intel Xeon).", "r²SCAN+rVV10 single point of a slab in our DFT code, 2 runs (120 to 126 atoms): 67 to 121 s each on 16 vCPUs (AMD EPYC, Intel Xeon)."]}